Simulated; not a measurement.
{"series": "Paramagnetic pairs with Mg on a site of Si in 4H-SiC, at the charge -2", "what_changes": "its partner (a small v is a vacancy)", "about": "These values are gathered from the members' own records, and the series may have further members that aren't given here. A pair of members is compared in the methods that have both. The methods disagree on it if two put it in opposite orders, each by more than any stated margin, and it's otherwise too close to tell if one is within that margin. Signs are counted likewise. A percentage is null where the mean size is within the margin. Agreement between methods doesn't show that they're right.", "quantities": [{"quantity": "the principal hyperfine coupling of ¹³C, for the shell and along the axis where it's largest in HSE06, in MHz", "methods_and_checks": ["These are calculated by DFT in VASP, in HSE06, a dielectric-dependent PBE0, r²SCAN and PBEsol, all at HSE06's static structure, with no spin–orbit coupling. Even in the hybrids, a small isotropic part can be off by tens of per cent or more for that reason, as each record's tests on radicals show. Each cell has one k-point. For the same spin density a coupling goes as 1/S. Against measured couplings, HSE06's median error in size was 7% for nuclei other than transition-metal guests' own, which passed our check, and 39% for those, which missed it: d³ and d⁵ ions were too small, and the d⁷ and d⁸ ions of Co, Ni and Cu too large."], "members": [{"member": "B_C, S = 1/2", "note": "on the quasi-cubic site of C and the quasi-cubic site of Si", "HSE06": 36.4, "DD-PBE0": 35.6, "r²SCAN": 39.4, "PBEsol": 33.9}, {"member": "B_Si, S = 1/2", "note": "on the quasi-cubic site of Si and the quasi-cubic site of Si", "HSE06": 168.0, "DD-PBE0": 154.0, "r²SCAN": 211.0, "PBEsol": 127.0}, {"member": "V_Si, S = 1/2", "note": "on the quasi-cubic site of Si and the quasi-cubic site of Si", "HSE06": -36.1, "DD-PBE0": -32.0, "r²SCAN": -36.2, "PBEsol": -26.5}], "agreement": {"margin": 1.0, "all methods": {"on_each_member's_sign": {"agree": 3, "disagree": 0}, "on_each_pair's_order": {"agree": 3, "disagree": 0}}, "DD-PBE0 against HSE06": {"on_each_member's_sign": {"agree": 3, "disagree": 0}, "on_each_pair's_order": {"agree": 3, "disagree": 0}, "mean_difference": -3.57, "mean_absolute_difference_as_percent_of_the_mean_size": 7.9, "mean_absolute_difference_in_changes_between_members_as_percent_of_their_mean_size": 8.9}, "r²SCAN against HSE06": {"on_each_member's_sign": {"agree": 3, "disagree": 0}, "on_each_pair's_order": {"agree": 3, "disagree": 0}, "mean_difference": 15.3, "mean_absolute_difference_as_percent_of_the_mean_size": 19.2, "mean_absolute_difference_in_changes_between_members_as_percent_of_their_mean_size": 21.1}, "PBEsol against HSE06": {"on_each_member's_sign": {"agree": 3, "disagree": 0}, "on_each_pair's_order": {"agree": 3, "disagree": 0}, "mean_difference": -11.3, "mean_absolute_difference_as_percent_of_the_mean_size": 22.1, "mean_absolute_difference_in_changes_between_members_as_percent_of_their_mean_size": 24.8}}}, {"quantity": "the principal hyperfine coupling of ²⁹Si, for the shell and along the axis where it's largest in HSE06, in MHz", "methods_and_checks": ["These are calculated by DFT in VASP, in HSE06, a dielectric-dependent PBE0, r²SCAN and PBEsol, all at HSE06's static structure, with no spin–orbit coupling. Even in the hybrids, a small isotropic part can be off by tens of per cent or more for that reason, as each record's tests on radicals show. Each cell has one k-point. For the same spin density a coupling goes as 1/S. Against measured couplings, HSE06's median error in size was 7% for nuclei other than transition-metal guests' own, which passed our check, and 39% for those, which missed it: d³ and d⁵ ions were too small, and the d⁷ and d⁸ ions of Co, Ni and Cu too large."], "members": [{"member": "B_C, S = 1/2", "note": "on the quasi-cubic site of C and the quasi-cubic site of Si", "HSE06": 32.2, "DD-PBE0": 29.2, "r²SCAN": 32.0, "PBEsol": 22.1}, {"member": "B_Si, S = 1/2", "note": "on the quasi-cubic site of Si and the quasi-cubic site of Si", "HSE06": 34.2, "DD-PBE0": 30.5, "r²SCAN": 32.1, "PBEsol": 22.8}, {"member": "V_Si, S = 1/2", "note": "on the quasi-cubic site of Si and the quasi-cubic site of Si. In PBEsol this coupling differs between the one k-point and a mesh by 15% of the larger.", "HSE06": -35.0, "DD-PBE0": -38.6, "r²SCAN": -43.0, "PBEsol": -50.2}], "agreement": {"margin": 1.0, "all methods": {"on_each_member's_sign": {"agree": 3, "disagree": 0}, "on_each_pair's_order": {"agree": 2, "disagree": 0, "too_close_to_tell": 1}}, "DD-PBE0 against HSE06": {"on_each_member's_sign": {"agree": 3, "disagree": 0}, "on_each_pair's_order": {"agree": 3, "disagree": 0}, "mean_difference": -3.43, "mean_absolute_difference_as_percent_of_the_mean_size": 10.2, "mean_absolute_difference_in_changes_between_members_as_percent_of_their_mean_size": 1.0}, "r²SCAN against HSE06": {"on_each_member's_sign": {"agree": 3, "disagree": 0}, "on_each_pair's_order": {"agree": 2, "disagree": 0, "too_close_to_tell": 1}, "mean_difference": -3.43, "mean_absolute_difference_as_percent_of_the_mean_size": 10.2, "mean_absolute_difference_in_changes_between_members_as_percent_of_their_mean_size": 11.3}, "PBEsol against HSE06": {"on_each_member's_sign": {"agree": 3, "disagree": 0}, "on_each_pair's_order": {"agree": 2, "disagree": 0, "too_close_to_tell": 1}, "mean_difference": -12.2, "mean_absolute_difference_as_percent_of_the_mean_size": 36.2, "mean_absolute_difference_in_changes_between_members_as_percent_of_their_mean_size": 7.4}}}]}